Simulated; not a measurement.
{"material": "Ia-3 Gd₂O₃(110) on F-43m ZnTe(110)", "family": "junctions of semiconductors and insulators", "design": {"substrate": "ZnTe", "film": "Gd2O3", "fit": 1}, "method": "One abrupt interface between two stoichiometric slabs in vacuum, at 0 K, with the film strained to the substrate. Indices are on the axes of each space group's standard setting. Each crystal was relaxed beforehand in r²SCAN+rVV10 in VASP. The learned potential PET-MAD ranked its faces and endings, and with D3 chose the arrangement, and but for magnetic metals and some other magnets set the film's thinning and inner displacements and each slab's far face, which DFT holds as they are. r²SCAN+rVV10 in our DFT code (PAW, 480 eV, dipole correction) relaxed up to 6 Å on each side of the interface, and the same atoms of each slab alone, for up to three pairs of endings. The values are those of the pair with the highest work of separation less the cost of its two cuts, which is the potential's less what the bare slabs gain in DFT. Band edges are those of the unstrained bulk crystals in HSE06, plus any spin–orbit shift from r²SCAN in VASP, lined up by the atoms' potentials in each slab's middle, and followed to the interface along any field there.", "check_against_measurements": {"summary": "The valence offsets were compared with published measurements on 103 pairs, whatever face was measured, and the conduction offsets on 40, many of them derived from measured gaps. They were 0.91 and 0.93 eV off (root mean square). Half of the valence offsets were within 0.38 eV, but 19 missed by over 1 eV, and the worst by 3.9 eV. Sorted afterwards, those with a face that is said to be made neutral by a partly filled plane, or with a warning of a field, did no better than predicting no change, and those with a gap of over 6 eV were about 1.2 eV off. The work and the dipole are unchecked. About a fifth of the library was added after this comparison: most of its magnets, ordered alloys and semimetals, every crystal of over 24 atoms, and those with Pr, Nd or a noble gas.", "properties": {"valence offset": {"bar": "missed, with a mean error in a change of 0.92 eV, against a bar of 0.35 and 1.76 for predicting no change", "least_change_taken_as_resolved": "0.95 eV"}, "conduction offset": {"bar": "missed, with a mean error in a change of 0.70 eV, against a bar of 0.35 and 1.42 for predicting no change", "least_change_taken_as_resolved": "0.95 eV"}}}, "known_limit": "Where our DFT code holds a lanthanide's 4f shell in the core, it uses pslibrary's PAW files with an added f projector. That projector was set by agreement with VASP, so a repeat in VASP isn't wholly independent. Our DFT code often warns that a k-mesh, which is shifted off Γ, lacks the crystal's symmetry. For 107 bulk crystals with that warning, the HSE06 gaps were within 0.1 eV of VASP's. Its effect on the slabs is untested.", "warnings": ["The 4f electrons of Gd are held in the core, as for a trivalent atom, by pslibrary's PAW files with an added f projector that was set by agreement with VASP.", "Only those faces of Gd₂O₃ that have small cells were tried, so it may have one of lower energy.", "Nothing tests how far the two crystals would react in time, or whether this interface could be grown. Other faces, endings or oxygen contents can give very different values."], "substrate": {"formula": "ZnTe", "space_group": "F-43m", "lattice_lengths_A": [6.085, 6.085, 6.085], "face": "(110)", "cells_in_the_ending": 1, "outer_planes_before_relaxing": "ZnTe, ZnTe at 2.2 Å", "on_the_relaxed_bare_face": "each element's outermost atom lies at a depth of 0.0 Å for Te and 0.7 Å for Zn", "hse06_gap_eV": 2.03, "r2scan_rvv10_gap_without_spin_orbit_coupling_eV": 1.83, "spin_orbit_coupling_included": true, "bare_ionisation_energy_eV": 5.37, "bare_electron_affinity_eV": 3.34}, "film": {"formula": "Gd2O3", "space_group": "Ia-3", "lattice_lengths_A": [10.717, 10.717, 10.717], "face": "(110)", "cells_in_the_ending": 1, "outer_planes_before_relaxing": "Gd₃O₃, GdO₃ at 0.4 Å, GdO₃ at 1.9 Å, Gd₃O₂ at 2.2 Å", "on_the_relaxed_bare_face": "each element's outermost atom lies at a depth of 0.0 Å for Gd and 0.0 Å for O", "note": "The lattice lengths are the unstrained crystal's, and the bare levels the strained film's.", "hse06_gap_eV": 5.39, "r2scan_rvv10_gap_without_spin_orbit_coupling_eV": 4.34, "spin_orbit_coupling_included": true, "bare_ionisation_energy_eV": 5.66, "bare_electron_affinity_eV": 0.26}, "fit": "2 cells of Gd₂O₃(110) on 6 of ZnTe(110), with [001] along [1-1-1], in 157.1 Å² and 308 atoms; the film is strained by −1.7% and −1.7% in the plane and +1.4% along its normal", "values": {"valence_offset_eV": -1.42, "conduction_offset_eV": 1.94, "work_of_separation_J_per_m2": 0.54, "shortest_distance_across_A": 1.89, "interface_dipole_eV": -1.14, "alignment": "straddling (type I), with the lower conduction edge in ZnTe and the higher valence edge in ZnTe"}, "standard_errors": {"work_of_separation_J_per_m2": 0.01, "valence_offset_eV": 0.06, "conduction_offset_eV": 0.06, "interface_dipole_eV": 0.05}, "definitions": {"valence_offset_eV": "The film's valence edge less the substrate's.", "conduction_offset_eV": "The film's conduction edge less the substrate's.", "work_of_separation_J_per_m2": "The energy to part the interface into two relaxed slabs, with the film still strained.", "shortest_distance_across_A": "The shortest distance between an atom of the substrate and one of the film.", "interface_dipole_eV": "How far joining raises the film's levels against the substrate's, from where a common vacuum level puts them.", "standard_errors": "Rough allowances for tied endings, a field in a slab, charge in r²SCAN's bands or a semimetal's gap on the k-mesh. They aren't statistical, and leave out the method's own error."}, "search": ["the learned potential PET-MAD, with D3's dispersion, relaxed 64 placings of 2 pairs of endings, and has a work of separation of 0.60 J/m² for this one", "ZnTe ends, before relaxing and in one cell of its face, in ZnTe, ZnTe at 2.2 Å", "Gd₂O₃ ends, before relaxing and in one cell of its face, in Gd₃O₃, GdO₃ at 0.4 Å, GdO₃ at 1.9 Å, Gd₃O₂ at 2.2 Å", "the potential has no spin, and was given Y in place of Gd"], "other_endings": ["in the same DFT with Gd₂O₃ ending in GdO₃, Gd₃O₂ at 0.4 Å, O at 0.6 Å, Gd₃O₃ at 2.1 Å, which ranks 0.02 J/m² behind: valence offset −1.55 eV, conduction offset +1.81 eV, dipole −1.04 eV and work of separation 0.52 J/m², with a bare ionisation energy of 5.88 eV for Gd₂O₃ and O–Zn nearest across (its joined cell's furthest atom, of Zn, moved 0.83 Å)", "another pair of endings ties with the first, in this ranking or in the potential's alone, so its values could have come first"], "bonding": "shortest distance across 1.89 Å (O–Zn, the film's atom first); contacts within 1.17 times their covalent radii and 0.7 Å of both atoms' shortest: O–Zn 1.3 per nm² at 1.89–1.91 Å, Gd–Te 5.1 per nm² at 3.20–3.55 Å, Gd–Zn 0.6 per nm² at 3.39 Å", "structure": {"cell_A": [[8.606, 6.085, 0.0], [-8.606, 12.171, 0.0], [0.0, 0.0, 50.4]], "symbols": "Zn Te Zn Te Zn Te Zn Te Zn Te Zn Te Zn Te Zn Te Zn Te Zn Te Zn Te Zn Te Zn Te Zn Te Zn Te Zn Te Zn Te Zn Te Zn Te Zn Te Zn Te Zn Te Zn Te Zn Te Zn Te Zn Te Zn Te Zn Te Zn Te Zn Te Zn Te Zn Te Zn Te Zn Te Zn Te Zn Te Zn Te Zn Te Zn Te Zn Te Zn Te Zn Te Zn Te Zn Te Zn Te Zn Te Zn Te Zn Te Zn Te Zn Te Zn Te Zn Te Zn Te Zn Te O Gd O O Gd Gd O O Gd O Gd O O O Gd Gd O O O Gd O Gd O O Gd Gd O O Gd O Gd O O O Gd Gd O O O Gd O Gd O O Gd Gd O O Gd O Gd O O O Gd Gd O O O Gd O Gd O O Gd Gd O O Gd O Gd O O O Gd Gd O O O Gd O Gd O O Gd Gd O O Gd O Gd O O O Gd Gd O O O Gd O Gd O O Gd Gd O O Gd O Gd O O O Gd Gd O O O Gd O Gd O O Gd Gd O O Gd O Gd O O O Gd Gd O O O Gd O Gd O O Gd Gd O O Gd O Gd O O O Gd Gd O O O Gd O Gd O O Gd Gd O O Gd O Gd O O O Gd Gd O O O Gd O Gd O O Gd Gd O O Gd O Gd O O O Gd Gd O O O Gd", "substrate_atoms": 108, "positions_from_the_learned_potential_A": [[4.3, 11.7, 7.23], [-2.15, 10.49, 6.5], [-2.15, 9.14, 8.76], [-4.31, 7.61, 8.87], [-4.3, 12.16, 11.01], [-2.15, 10.63, 10.97], [-2.15, 9.13, 13.14], [-4.3, 7.61, 13.14], [4.3, 12.17, 15.29], [-2.15, 10.65, 15.29], [-2.15, 9.13, 17.44], [-4.3, 7.61, 17.44], [-4.29, 6.16, 19.67], [-2.15, 10.6, 19.63], [-2.2, 9.1, 21.82], [-4.27, 7.51, 21.98], [-4.1, 6.13, 24.4], [-2.21, 10.53, 24.07], [-4.31, 11.7, 7.23], [-2.15, 16.57, 6.5], [-2.15, 15.23, 8.76], [-4.31, 13.7, 8.87], [4.3, 6.07, 11.01], [-2.15, 16.72, 10.97], [-2.15, 15.21, 13.14], [-4.3, 13.69, 13.14], [-4.3, 12.17, 15.29], [-2.15, 16.73, 15.29], [-2.15, 15.21, 17.44], [-4.3, 13.69, 17.44], [-4.29, 12.11, 19.52], [6.44, 4.59, 19.56], [-2.2, 15.29, 21.73], [-4.28, 13.7, 21.62], [-4.35, 11.72, 23.24], [6.39, 4.57, 23.88], [-0.01, 17.79, 7.23], [2.15, 4.4, 6.5], [2.15, 3.06, 8.76], [-0.0, 1.53, 8.87], [0.0, 6.07, 11.01], [2.15, 4.55, 10.97], [2.15, 3.04, 13.14], [-0.0, 1.52, 13.14], [0.0, 0.0, 15.29], [2.15, 4.56, 15.29], [2.15, 3.04, 17.44], [-0.0, 1.52, 17.44], [0.02, 18.23, 19.54], [2.15, 4.6, 19.56], [2.19, 3.05, 21.65], [-0.01, 1.61, 21.6], [-0.07, 17.94, 23.27], [2.2, 4.33, 23.89], [-0.01, 5.62, 7.23], [2.15, 10.49, 6.5], [2.15, 9.14, 8.76], [-0.0, 7.61, 8.87], [0.0, 12.16, 11.01], [2.15, 10.63, 10.97], [2.15, 9.13, 13.14], [0.0, 7.61, 13.14], [-0.0, 6.09, 15.29], [2.15, 10.65, 15.29], [2.15, 9.13, 17.44], [-0.0, 7.61, 17.44], [-0.0, 6.12, 19.6], [2.17, 10.69, 19.58], [2.23, 9.19, 21.72], [0.05, 7.69, 21.75], [0.09, 5.63, 23.32], [2.26, 10.69, 23.96], [-0.01, 11.7, 7.23], [-6.46, 10.49, 6.5], [-6.46, 9.14, 8.76], [-0.0, 13.7, 8.87], [0.0, 18.25, 11.01], [-6.45, 10.63, 10.97], [2.15, 15.21, 13.14], [0.0, 13.69, 13.14], [-0.0, 12.17, 15.29], [-6.45, 10.65, 15.29], [2.15, 15.21, 17.44], [0.0, 13.69, 17.44], [-0.02, 12.15, 19.55], [-6.44, 10.6, 19.61], [-6.38, 9.04, 21.75], [-0.03, 13.72, 21.7], [-0.05, 11.72, 23.3], [-6.55, 10.58, 23.89], [4.3, 5.62, 7.23], [-2.15, 4.4, 6.5], [-2.15, 3.06, 8.76], [4.3, 7.61, 8.87], [4.3, 12.16, 11.01], [-2.15, 4.55, 10.97], [6.45, 9.13, 13.14], [4.3, 7.61, 13.14], [4.3, 6.09, 15.29], [-2.15, 4.56, 15.29], [6.45, 9.13, 17.44], [4.3, 7.61, 17.44], [4.29, 6.13, 19.62], [-2.16, 4.6, 19.57], [6.39, 9.11, 21.65], [4.27, 7.58, 21.85], [4.05, 6.21, 24.14], [-2.11, 4.44, 23.85], [-4.39, 8.06, 43.9], [6.13, 9.2, 43.72], [-2.23, 5.28, 43.83], [1.61, 7.7, 43.68], [4.19, 12.01, 43.53], [-0.11, 8.95, 43.5], [-1.99, 10.09, 43.64], [2.02, 3.36, 43.32], [2.22, 14.76, 43.35], [4.14, 9.7, 43.29], [-3.21, 8.79, 42.18], [0.93, 9.95, 41.94], [-1.41, 3.36, 41.88], [-1.07, 7.91, 41.9], [-1.47, 5.69, 41.79], [-5.8, 11.74, 41.87], [0.71, 5.33, 41.64], [-3.62, 6.57, 41.6], [-5.25, 9.57, 41.64], [0.83, 3.04, 41.54], [-4.46, 12.61, 40.22], [-0.29, 9.11, 40.11], [-2.54, 9.7, 40.15], [2.33, 12.75, 39.95], [2.01, 15.0, 39.88], [6.3, 8.91, 39.87], [1.69, 8.12, 39.83], [-2.05, 5.08, 39.65], [4.3, 11.76, 39.65], [-0.15, 2.14, 39.56], [-5.39, 11.75, 38.27], [0.67, 5.2, 38.18], [-0.93, 8.26, 38.16], [-5.32, 9.44, 38.1], [-3.09, 9.1, 38.02], [1.19, 3.01, 38.02], [-3.52, 6.9, 37.93], [-3.17, 11.43, 37.87], [3.08, 10.91, 37.85], [-1.36, 6.06, 37.77], [-0.07, 11.15, 36.42], [1.88, 6.06, 36.34], [-6.52, 11.43, 36.32], [-2.42, 4.82, 36.19], [-0.14, 8.91, 36.1], [4.16, 11.95, 36.1], [2.14, 12.99, 36.01], [-2.38, 9.43, 35.87], [-2.17, 11.75, 35.85], [-0.22, 6.66, 35.77], [1.07, 2.63, 34.42], [-3.37, 6.91, 34.34], [-5.72, 9.43, 34.32], [3.23, 10.92, 34.26], [-5.8, 11.75, 34.17], [-1.48, 5.67, 34.18], [-3.58, 11.42, 34.09], [0.64, 9.55, 34.03], [-0.95, 3.48, 34.01], [-3.5, 9.1, 33.93], [-0.14, 6.53, 32.58], [4.02, 12.14, 32.5], [1.75, 3.59, 32.48], [-1.99, 9.7, 32.34], [6.31, 8.9, 32.25], [2.01, 14.99, 32.25], [-2.6, 5.07, 32.17], [-6.34, 11.18, 32.02], [-0.0, 8.72, 32.01], [-4.45, 8.24, 31.93], [-1.11, 5.68, 30.63], [-3.64, 11.27, 30.55], [3.4, 11.28, 30.49], [-1.0, 3.36, 30.48], [1.2, 3.0, 30.41], [-3.09, 9.08, 30.37], [0.82, 9.94, 30.3], [1.11, 5.36, 30.23], [-1.21, 7.86, 30.25], [-5.66, 12.16, 30.17], [-4.28, 8.04, 28.75], [6.19, 9.08, 28.74], [-2.3, 5.35, 28.74], [1.98, 7.83, 28.48], [4.13, 11.94, 28.43], [-0.16, 8.89, 28.44], [-2.14, 9.94, 28.44], [1.96, 3.33, 28.3], [2.15, 14.83, 28.13], [4.08, 9.69, 28.06], [-3.19, 8.7, 26.9], [1.04, 10.01, 26.98], [-1.22, 3.34, 26.99], [-1.19, 7.72, 26.94], [-1.44, 5.62, 26.72], [-5.81, 11.76, 26.77], [0.71, 5.32, 26.7], [-3.76, 6.51, 26.24], [-5.04, 9.77, 26.66], [0.78, 3.04, 26.5], [4.22, 5.02, 43.9], [-2.47, 12.24, 43.72], [-2.23, 14.41, 43.83], [-6.99, 10.75, 43.68], [-4.42, 15.05, 43.53], [-0.11, 18.07, 43.5], [6.61, 7.04, 43.64], [2.02, 12.49, 43.32], [2.22, 5.63, 43.35], [-4.47, 12.74, 43.29], [5.39, 5.75, 42.18], [0.93, 0.83, 41.94], [-1.41, 12.49, 41.88], [-1.07, 17.04, 41.9], [-1.47, 14.82, 41.79], [2.81, 8.69, 41.87], [0.71, 14.46, 41.64], [4.98, 3.52, 41.6], [3.35, 6.52, 41.64], [0.83, 12.17, 41.54], [4.15, 9.56, 40.22], [8.31, 6.07, 40.11], [6.06, 6.65, 40.15], [2.33, 3.62, 39.95], [2.01, 5.87, 39.88], [-2.3, 11.95, 39.87], [-6.92, 11.16, 39.83], [-2.05, 14.21, 39.65], [-4.31, 14.8, 39.65], [-0.15, 11.26, 39.56], [3.21, 8.71, 38.27], [0.67, 14.33, 38.18], [-0.93, 17.39, 38.16], [3.29, 6.4, 38.1], [5.51, 6.06, 38.02], [1.19, 12.14, 38.02], [5.08, 3.86, 37.93], [5.43, 8.38, 37.87], [-5.53, 13.95, 37.85], [-1.36, 15.19, 37.77], [-0.07, 2.03, 36.42], [1.88, 15.19, 36.34], [2.09, 8.39, 36.32], [-2.42, 13.95, 36.19], [-0.14, 18.04, 36.1], [-4.45, 14.99, 36.1], [2.14, 3.86, 36.01], [6.23, 6.38, 35.87], [6.43, 8.71, 35.85], [-0.22, 15.79, 35.77], [1.07, 11.75, 34.42], [5.24, 3.86, 34.34], [2.88, 6.39, 34.32], [-5.37, 13.96, 34.26], [2.81, 8.71, 34.17], [-1.48, 14.8, 34.18], [5.03, 8.37, 34.09], [-7.97, 12.59, 34.03], [-0.95, 12.61, 34.01], [5.1, 6.06, 33.93], [-0.14, 15.66, 32.58], [4.02, 3.01, 32.5], [1.75, 12.72, 32.48], [6.62, 6.66, 32.34], [-2.3, 11.95, 32.25], [2.01, 5.86, 32.25], [-2.6, 14.2, 32.17], [2.26, 8.14, 32.02], [-0.0, 17.85, 32.01], [4.15, 5.19, 31.93], [-1.06, 14.82, 30.61], [4.95, 8.25, 30.56], [-5.24, 14.32, 30.56], [-0.98, 12.47, 30.48], [1.21, 12.15, 30.38], [5.52, 6.06, 30.38], [0.8, 0.84, 30.33], [1.16, 14.48, 30.21], [-1.22, 17.01, 30.25], [2.94, 9.11, 30.13], [4.22, 5.13, 28.75], [-2.41, 12.13, 28.74], [-2.25, 14.44, 28.78], [-6.74, 10.95, 28.58], [-4.42, 14.99, 28.48], [-0.15, 18.12, 28.43], [6.42, 6.92, 28.45], [1.96, 12.49, 28.27], [2.08, 5.63, 28.3], [-4.52, 12.75, 28.16], [5.44, 5.55, 26.92], [1.04, 0.89, 26.77], [-1.38, 12.49, 26.84], [-1.16, 16.87, 27.05], [-1.51, 14.8, 26.67], [2.77, 8.75, 26.67], [0.69, 14.34, 26.6], [-3.64, 15.6, 26.58], [3.88, 6.91, 25.92], [0.67, 12.14, 26.56]], "relaxed_positions_A": [[4.3, 11.7, 7.23], [-2.15, 10.49, 6.5], [-2.15, 9.14, 8.76], [-4.31, 7.61, 8.87], [-4.3, 12.16, 11.01], [-2.15, 10.63, 10.97], [-2.15, 9.13, 13.14], [-4.3, 7.61, 13.14], [4.3, 12.17, 15.29], [-2.15, 10.65, 15.29], [-2.15, 9.13, 17.44], [-4.3, 7.61, 17.44], [-4.29, 6.15, 19.68], [-2.14, 10.59, 19.63], [-2.2, 9.1, 21.84], [-4.26, 7.5, 21.98], [-4.1, 6.06, 24.42], [-2.18, 10.55, 24.07], [-4.31, 11.7, 7.23], [-2.15, 16.57, 6.5], [-2.15, 15.23, 8.76], [-4.31, 13.7, 8.87], [4.3, 6.07, 11.01], [-2.15, 16.72, 10.97], [-2.15, 15.21, 13.14], [-4.3, 13.69, 13.14], [-4.3, 12.17, 15.29], [-2.15, 16.73, 15.29], [-2.15, 15.21, 17.44], [-4.3, 13.69, 17.44], [-4.28, 12.11, 19.52], [6.45, 4.59, 19.55], [-2.19, 15.31, 21.72], [-4.27, 13.7, 21.61], [-4.33, 11.71, 23.21], [6.4, 4.57, 23.87], [-0.01, 17.79, 7.23], [2.15, 4.4, 6.5], [2.15, 3.06, 8.76], [-0.0, 1.53, 8.87], [0.0, 6.07, 11.01], [2.15, 4.55, 10.97], [2.15, 3.04, 13.14], [0.0, 1.52, 13.14], [0.0, 0.0, 15.29], [2.15, 4.56, 15.29], [2.15, 3.04, 17.44], [0.0, 1.52, 17.44], [0.02, 18.23, 19.56], [2.15, 4.6, 19.54], [2.2, 3.05, 21.64], [0.0, 1.6, 21.62], [-0.03, 17.91, 23.28], [2.25, 4.33, 23.87], [-0.01, 5.62, 7.23], [2.15, 10.49, 6.5], [2.15, 9.14, 8.76], [-0.0, 7.61, 8.87], [0.0, 12.16, 11.01], [2.15, 10.63, 10.97], [2.15, 9.13, 13.14], [0.0, 7.61, 13.14], [0.0, 6.09, 15.29], [2.15, 10.65, 15.29], [2.15, 9.13, 17.44], [0.0, 7.61, 17.44], [0.0, 6.13, 19.61], [2.17, 10.69, 19.57], [2.23, 9.18, 21.7], [0.04, 7.67, 21.78], [0.12, 5.61, 23.36], [2.27, 10.67, 23.92], [-0.01, 11.7, 7.23], [-6.46, 10.49, 6.5], [-6.46, 9.14, 8.76], [-0.0, 13.7, 8.87], [0.0, 18.25, 11.01], [-6.45, 10.63, 10.97], [2.15, 15.21, 13.14], [0.0, 13.69, 13.14], [0.0, 12.17, 15.29], [-6.45, 10.65, 15.29], [2.15, 15.21, 17.44], [0.0, 13.69, 17.44], [-0.02, 12.16, 19.56], [-6.44, 10.61, 19.59], [-6.35, 9.04, 21.73], [-0.02, 13.74, 21.69], [-0.03, 11.71, 23.24], [-6.52, 10.53, 23.88], [4.3, 5.62, 7.23], [-2.15, 4.4, 6.5], [-2.15, 3.06, 8.76], [4.3, 7.61, 8.87], [4.3, 12.16, 11.01], [-2.15, 4.55, 10.97], [6.45, 9.13, 13.14], [4.3, 7.61, 13.14], [4.3, 6.09, 15.29], [-2.15, 4.56, 15.29], [6.45, 9.13, 17.44], [4.3, 7.61, 17.44], [4.3, 6.11, 19.61], [-2.16, 4.61, 19.55], [6.39, 9.12, 21.63], [4.29, 7.58, 21.81], [4.11, 6.2, 24.09], [-2.1, 4.39, 23.84], [-4.4, 8.06, 44.05], [6.12, 9.2, 43.86], [-2.24, 5.28, 43.98], [1.6, 7.7, 43.83], [4.18, 12.01, 43.68], [-0.12, 8.94, 43.65], [-2.0, 10.08, 43.79], [2.01, 3.36, 43.47], [2.2, 14.76, 43.5], [4.13, 9.69, 43.44], [-3.22, 8.79, 42.33], [0.91, 9.95, 42.09], [-1.42, 3.36, 42.03], [-1.09, 7.91, 42.05], [-1.49, 5.69, 41.94], [-5.81, 11.73, 42.02], [0.7, 5.33, 41.79], [-3.63, 6.56, 41.75], [-5.26, 9.57, 41.79], [0.82, 3.04, 41.69], [-4.47, 12.61, 40.37], [-0.3, 9.11, 40.26], [-2.55, 9.69, 40.3], [2.32, 12.74, 40.1], [2.0, 15.0, 40.03], [6.29, 8.91, 40.02], [1.68, 8.11, 39.98], [-2.06, 5.08, 39.8], [4.29, 11.76, 39.8], [-0.16, 2.14, 39.71], [-5.4, 11.75, 38.42], [0.66, 5.2, 38.33], [-0.94, 8.26, 38.31], [-5.33, 9.44, 38.25], [-3.11, 9.1, 38.17], [1.18, 3.01, 38.16], [-3.53, 6.9, 38.08], [-3.19, 11.42, 38.02], [3.07, 10.9, 38.0], [-1.37, 6.06, 37.92], [-0.08, 11.15, 36.57], [1.87, 6.06, 36.49], [-6.53, 11.43, 36.47], [-2.44, 4.82, 36.33], [-0.16, 8.91, 36.25], [4.15, 11.95, 36.25], [2.13, 12.99, 36.16], [-2.39, 9.43, 36.02], [-2.18, 11.75, 36.0], [-0.23, 6.66, 35.92], [1.06, 2.63, 34.57], [-3.38, 6.9, 34.49], [-5.73, 9.43, 34.47], [3.22, 10.91, 34.41], [-5.81, 11.75, 34.32], [-1.49, 5.67, 34.33], [-3.59, 11.42, 34.24], [0.63, 9.55, 34.18], [-0.97, 3.48, 34.16], [-3.52, 9.1, 34.08], [-0.15, 6.53, 32.72], [4.01, 12.13, 32.65], [1.74, 3.59, 32.63], [-2.0, 9.7, 32.49], [6.3, 8.9, 32.4], [2.0, 14.99, 32.4], [-2.61, 5.07, 32.32], [-6.35, 11.18, 32.17], [-0.01, 8.72, 32.16], [-4.47, 8.24, 32.08], [-1.14, 5.69, 30.74], [-3.64, 11.26, 30.65], [3.41, 11.29, 30.57], [-1.02, 3.36, 30.59], [1.19, 2.99, 30.51], [-3.11, 9.07, 30.47], [0.81, 9.93, 30.41], [1.09, 5.37, 30.33], [-1.22, 7.88, 30.35], [-5.67, 12.14, 30.27], [-4.31, 8.06, 28.79], [6.19, 9.09, 28.83], [-2.29, 5.37, 28.79], [1.98, 7.84, 28.53], [4.1, 11.93, 28.48], [-0.16, 8.89, 28.5], [-2.16, 9.93, 28.5], [1.91, 3.3, 28.37], [2.11, 14.84, 28.18], [4.08, 9.67, 28.12], [-3.21, 8.7, 26.93], [1.05, 10.01, 27.01], [-1.21, 3.31, 27.04], [-1.18, 7.73, 26.95], [-1.47, 5.61, 26.73], [-5.78, 11.8, 26.79], [0.72, 5.33, 26.67], [-3.78, 6.49, 26.25], [-5.09, 9.76, 26.65], [0.79, 3.03, 26.49], [4.21, 5.02, 44.05], [-2.49, 12.24, 43.86], [-2.24, 14.4, 43.98], [-7.0, 10.74, 43.83], [-4.43, 15.05, 43.68], [-0.12, 18.07, 43.65], [6.6, 7.04, 43.79], [2.01, 12.48, 43.47], [2.2, 5.63, 43.5], [-4.48, 12.74, 43.44], [5.38, 5.75, 42.33], [0.91, 0.82, 42.09], [-1.42, 12.49, 42.03], [-1.09, 17.04, 42.05], [-1.49, 14.82, 41.94], [2.8, 8.69, 42.02], [0.7, 14.46, 41.79], [4.97, 3.52, 41.75], [3.34, 6.52, 41.79], [0.82, 12.17, 41.69], [4.14, 9.56, 40.37], [8.3, 6.07, 40.26], [6.05, 6.65, 40.3], [2.32, 3.62, 40.1], [2.0, 5.87, 40.03], [-2.32, 11.95, 40.02], [-6.93, 11.16, 39.98], [-2.06, 14.21, 39.8], [-4.32, 14.8, 39.8], [-0.16, 11.26, 39.71], [3.2, 8.71, 38.42], [0.66, 14.33, 38.33], [-0.94, 17.39, 38.31], [3.28, 6.4, 38.25], [5.5, 6.06, 38.17], [1.18, 12.14, 38.16], [5.07, 3.85, 38.08], [5.42, 8.38, 38.02], [-5.54, 13.95, 38.0], [-1.37, 15.19, 37.92], [-0.08, 2.02, 36.57], [1.87, 15.19, 36.49], [2.08, 8.38, 36.47], [-2.44, 13.95, 36.33], [-0.16, 18.03, 36.25], [-4.46, 14.99, 36.25], [2.13, 3.86, 36.16], [6.22, 6.38, 36.02], [6.42, 8.71, 36.0], [-0.23, 15.79, 35.92], [1.06, 11.75, 34.57], [5.23, 3.86, 34.49], [2.87, 6.39, 34.47], [-5.38, 13.96, 34.41], [2.79, 8.71, 34.32], [-1.49, 14.8, 34.33], [5.02, 8.37, 34.24], [-7.98, 12.59, 34.18], [-0.97, 12.61, 34.16], [5.09, 6.06, 34.08], [-0.15, 15.66, 32.72], [4.01, 3.01, 32.65], [1.74, 12.72, 32.63], [6.61, 6.65, 32.49], [-2.31, 11.95, 32.4], [2.0, 5.86, 32.4], [-2.61, 14.2, 32.32], [2.25, 8.14, 32.17], [-0.01, 17.85, 32.16], [4.14, 5.19, 32.08], [-1.07, 14.82, 30.72], [4.95, 8.24, 30.67], [-5.23, 14.32, 30.66], [-1.0, 12.47, 30.58], [1.21, 12.16, 30.47], [5.5, 6.05, 30.49], [0.78, 0.82, 30.44], [1.16, 14.51, 30.31], [-1.22, 17.02, 30.34], [2.93, 9.09, 30.22], [4.19, 5.14, 28.81], [-2.4, 12.13, 28.82], [-2.23, 14.46, 28.82], [-6.73, 10.98, 28.61], [-4.43, 15.0, 28.57], [-0.16, 18.12, 28.49], [6.39, 6.91, 28.52], [1.9, 12.49, 28.32], [2.03, 5.62, 28.37], [-4.51, 12.75, 28.25], [5.4, 5.58, 26.95], [1.01, 0.86, 26.76], [-1.39, 12.46, 26.87], [-1.19, 16.87, 27.07], [-1.56, 14.78, 26.67], [2.79, 8.74, 26.68], [0.67, 14.36, 26.59], [-3.71, 15.6, 26.6], [3.92, 6.94, 25.82], [0.68, 12.14, 26.53]], "largest_force_eV_per_A": 0.063}, "run_times": ["structure search with the learned potential PET-MAD and D3 (308 atoms): 901 s on 16 vCPUs (AMD EPYC).", "r²SCAN+rVV10 potentials and edges of a bulk crystal in our DFT code (2 atoms): 4 s on 16 vCPUs (AMD EPYC).", "HSE06 band edges of a bulk crystal in our DFT code (2 atoms): 26 s on 16 vCPUs (Intel Xeon).", "r²SCAN+rVV10 potentials and edges of a bulk crystal in our DFT code (40 atoms): 15 s on 16 vCPUs (AMD EPYC).", "HSE06 band edges of a bulk crystal in our DFT code (40 atoms): 206 s on 60 vCPUs (AMD EPYC).", "r²SCAN+rVV10 relaxation of a slab in our DFT code, 2 runs (308 atoms): 6,279 to 8,494 s each on 60 vCPUs (Intel Xeon).", "r²SCAN+rVV10 single point of a slab in our DFT code, 2 runs (308 atoms): 1,471 to 1,760 s each on 60 vCPUs (AMD EPYC).", "r²SCAN+rVV10 relaxation of a slab in our DFT code (108 atoms): 113 s on 16 vCPUs (AMD EPYC).", "r²SCAN+rVV10 single point of a slab in our DFT code (108 atoms): 115 s on 16 vCPUs (AMD EPYC).", "r²SCAN+rVV10 relaxation of a slab in our DFT code, 2 runs (200 atoms): 1,395 to 2,105 s each on 16 vCPUs (AMD EPYC).", "r²SCAN+rVV10 single point of a slab in our DFT code, 2 runs (200 atoms): 622 to 657 s each on 16 vCPUs (AMD EPYC)."]}